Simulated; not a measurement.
{"formula": "Gd6MnSi2S14", "space_group": "P3", "property": "altermagnetism and spin splitting", "method": {"name": "r²SCAN", "program": "dft", "known_error": "Its classing of a given order agreed with a second analysis for all 137 antiferromagnets in our tests, so it is as sure as the calculated order and structure."}, "notes": ["The remaining notes are on the crystal's structure and ground state.", "r²SCAN can choose the wrong magnetic order, or give one to a crystal that really has none."], "caution": "The crystal's structure or ground state is in some doubt; see the notes after the results.", "values": {"is_altermagnet": false, "largest_spin_moment_within_a_sphere_μB": 6.97}, "structure": {"cell": {"a": 9.972, "c": 5.673}, "sites": [["Gd", "3d", 0.1271, 0.3571, 0], ["Gd", "3d", 0.3579, 0.2312, 0.5055], ["Mn", "1a", 0, 0, 0.2742], ["Si", "1b", "1/3", "2/3", 0.4114], ["Si", "1c", "2/3", "1/3", 0.919], ["S", "1b", "1/3", "2/3", 0.7807], ["S", "1c", "2/3", "1/3", 0.2876], ["S", "3d", 0.0876, 0.2483, 0.5186], ["S", "3d", 0.1086, 0.5861, 0.2658], ["S", "3d", 0.2482, 0.1586, 0.0357], ["S", "3d", 0.522, 0.109, 0.7717]], "relaxed_in": "r²SCAN", "starting_structure": "a guess, made by putting other elements into another crystal's structure, and relaxing or resizing it with learned potentials"}, "ground_state": {"method": "r²SCAN", "program": "dft", "energy_above_hull_meV_per_atom": 0, "magnetic_order": "antiferromagnetic"}, "notes_on_the_results": {"notes": ["In the calculated order, Mn spins are opposed in all of the Mn–Mn pairs at 5.67 Å. In the calculated order, Gd spins are opposed in all of the Gd1–Gd2 pairs at 4.20 Å and in none at 4.25 Å. An element's sites are numbered as they come in the structure. The real crystal's pattern can be another.", "It isn't an altermagnet, since a translation takes one spin's atoms to the other's, which makes the two spins' bands the same at every k-point. None of the orders that were searched is one.", "The remaining notes are on the crystal's structure and ground state.", "Without a U, the gap in r²SCAN of a compound with moments on an open d shell can be several times too narrow."]}}